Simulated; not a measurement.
{"material": "Pm-3m TbHg(110) on P-4m2 InGaSb₂(100) [zincblende (110)]", "family": "metals on semiconductors and insulators", "design": {"substrate": "InGaSb2", "film": "TbHg", "fit": 1}, "method": "One abrupt interface between two stoichiometric slabs in vacuum, at 0 K, with the film strained to the substrate. Indices are on the axes of each space group's standard setting. Each crystal was relaxed beforehand in r²SCAN+rVV10 in VASP. The learned potential PET-MAD ranked its faces and endings, and with D3 chose the arrangement, and but for magnetic metals and some other magnets set the film's thinning and inner displacements and each slab's far face, which DFT holds as they are. r²SCAN+rVV10 in our DFT code (PAW, 480 eV, dipole correction) relaxed up to 6 Å on each side of the interface, and the same atoms of each slab alone, for up to three pairs of endings. The values are those of the pair with the highest work of separation less the cost of its two cuts, which is the potential's less what the bare slabs gain in DFT. Band edges are those of the unstrained bulk crystals in HSE06, plus any spin–orbit shift from r²SCAN in VASP, lined up by the atoms' potentials in each slab's middle, and followed to the interface along any field there.", "check_against_measurements": {"summary": "The barriers were compared with published measurements on 249 pairs, whatever face was measured and with a pair's two barriers related by its measured gap, and were 0.45 eV off for electrons and 0.53 for holes (root mean square), with the largest misses on wide gaps. Their differences between two substrates under one metal beat predicting none, though for electrons only narrowly without the gaps of over 5 eV, but those between two metals on one substrate didn't: they were 0.44 eV off against 0.38, though 70% of those measured at 0.2 eV or more had the right sign. The works were compared with those of 62 pairs, mostly from liquid drops on ceramics or glass and then raised by 28% (the median by which the solid metals' calculated surface energies exceed their liquids' measured surface tensions), and were 0.76 J/m² too high on average, most of all on nitrides, SiC and diamond, and their differences were worse than predicting none (1.04 against 0.54 J/m²). The dipole is unchecked. Where two metals' barriers were calculated to differ by 0.65 eV or more, the measured difference was typically a third of that, so a ranking of metals is the calculation's, and may not hold in real contacts. The 25 electron barriers that were calculated at 0.6 eV or less, with 1.5 eV or more for holes, were 0.5 eV too low on average. About a fifth of the library was added after this comparison: most of its magnets, ordered alloys and semimetals, every crystal of over 24 atoms, and those with Pr, Nd or a noble gas. Eleven electron barriers with those metals, seven of them Cr's, were then 0.77 eV off, or 0.43 without Cr on BN, which was 2.2 eV too low. Three more were stopped unfinished.", "properties": {"electron barrier": {"bar": "missed, with an error in a change of substrate of 0.63 eV, against a bar of 0.40 and 1.31 for predicting no change", "least_change_taken_as_resolved": "0.65 eV"}, "hole barrier": {"bar": "missed, with an error in a change of substrate of 0.80 eV, against a bar of 0.40 and 1.71 for predicting no change", "least_change_taken_as_resolved": "0.8 eV"}}, "failed": {"a barrier's change between two metals on one substrate": "an error of 0.44 eV, against a bar of 0.40 and 0.38 for predicting no change", "work of separation": "an error in a change of 1.04 J/m², against a bar of 0.45 and 0.54 for predicting no change"}}, "known_limit": "Against measurements of liquid metals on crystals with a gap, this method's works of separation did worse than predicting no change. They are those of ideal, clean faces, and can be many times the measured ones, above all on diamond, SiC and nitrides. Where our DFT code holds a lanthanide's 4f shell in the core, it uses pslibrary's PAW files with an added f projector. That projector was set by agreement with VASP, so a repeat in VASP isn't wholly independent.", "warnings": ["Under this face, InGaSb₂'s ordered cell has planes with unlike shares of In and Ga, where a random alloy's are alike. So its bare levels and the values belong to this ordering and ending, and needn't be the alloy's.", "The 4f electrons of Tb are held in the core, as for a trivalent atom, by pslibrary's PAW files with an added f projector that was set by agreement with VASP.", "InGaSb₂ is a small ordered cell, which stands for a crystal whose mixed atoms are usually disordered. Its gap and band edges may differ from a random one's by a few tenths of an eV.", "Nothing tests how far the two crystals would react in time, or whether this interface could be grown. Other faces, endings or oxygen contents can give very different values."], "caution": "Some of these results are doubtful; see the notes after them.", "substrate": {"formula": "InGaSb2", "space_group": "P-4m2", "lattice_lengths_A": [4.445, 4.445, 6.388], "face": "(100)", "cells_in_the_ending": 1, "outer_planes_before_relaxing": "InSb, GaSb at 2.2 Å", "on_the_relaxed_bare_face": "each element's outermost atom lies at a depth of 0.0 Å for Sb, 0.7 Å for In and 2.4 Å for Ga", "hse06_gap_eV": 0.11, "r2scan_rvv10_gap_without_spin_orbit_coupling_eV": 0.06, "spin_orbit_coupling_included": true, "bare_ionisation_energy_eV": 4.44, "bare_electron_affinity_eV": 4.32}, "film": {"formula": "TbHg", "space_group": "Pm-3m", "lattice_lengths_A": [3.695, 3.695, 3.695], "face": "(110)", "cells_in_the_ending": 1, "outer_planes_before_relaxing": "TbHg, TbHg at 2.6 Å", "on_the_relaxed_bare_face": "each element's outermost atom lies at a depth of 0.0 Å for Tb and 0.1 Å for Hg", "note": "The lattice lengths are the unstrained crystal's, and the bare levels the strained film's.", "bare_work_function_eV": 3.72}, "fit": "3 cells of TbHg(110) on 2 of InGaSb₂(100), with [1-11] along [001], in 56.8 Å² and 70 atoms; the film is strained by −0.2% and −1.8% in the plane and +1.0% along its normal", "values": {"electron_barrier_eV": -0.11, "hole_barrier_eV": 0.22, "work_of_separation_J_per_m2": 1.6, "shortest_distance_across_A": 2.85, "interface_dipole_eV": -0.49}, "standard_errors": {"electron_barrier_eV": 0.2, "hole_barrier_eV": 0.2, "interface_dipole_eV": 0.21, "shortest_distance_across_A": 0.05}, "definitions": {"electron_barrier_eV": "The substrate's conduction edge less the Fermi level.", "hole_barrier_eV": "The Fermi level less the substrate's valence edge.", "work_of_separation_J_per_m2": "The energy to part the interface into two relaxed slabs, with the film still strained.", "shortest_distance_across_A": "The shortest distance between an atom of the substrate and one of the film.", "interface_dipole_eV": "How far joining raises the film's levels against the substrate's, from where a common vacuum level puts them.", "standard_errors": "Rough allowances for tied endings, a field in a slab, charge in r²SCAN's bands or a semimetal's gap on the k-mesh. They aren't statistical, and leave out the method's own error."}, "search": ["the learned potential PET-MAD, with D3's dispersion, relaxed 32 placings of 2 pairs of endings, and has a work of separation of 1.62 J/m² for this one", "InGaSb₂ ends, before relaxing and in one cell of its face, in InSb, GaSb at 2.2 Å", "TbHg ends, before relaxing and in one cell of its face, in TbHg, TbHg at 2.6 Å", "InGaSb₂'s indices are on its ordered cell's axes, and its (100) is the (110) face of its parent zincblende", "the potential has no spin, and was given Y in place of Tb"], "other_endings": ["in the same DFT with InGaSb₂ ending in GaSb, InSb at 2.2 Å, which ranks 0.01 J/m² behind: electron barrier −0.12 eV, hole barrier 0.23 eV, dipole −0.63 eV and work of separation 1.59 J/m², with a bare ionisation energy of 4.58 eV for InGaSb₂ and Hg–Ga nearest across (its joined cell's furthest atom, of Hg, moved 0.38 Å; less sure, for charge in r²SCAN's own bands and a negative barrier)", "another pair of endings ties with the first, in this ranking or in the potential's alone, so its values could have come first"], "bonding": "shortest distance across 2.85 Å (Hg–In, the film's atom first); contacts within 1.17 times their covalent radii and 0.7 Å of both atoms' shortest: Hg–In 3.5 per nm² at 2.85–3.06 Å, Hg–Sb 1.8 per nm² at 3.01 Å, Tb–In 5.3 per nm² at 3.13–3.37 Å, Tb–Sb 7.0 per nm² at 3.14–3.37 Å", "structure": {"cell_A": [[0.0, 6.388, 0.0], [-8.889, 0.0, 0.0], [0.0, 0.0, 48.0]], "symbols": "Ga Sb In Sb Ga Sb In Sb Ga Sb In Sb Ga Sb In Sb Ga Sb In Sb Ga Sb In Sb Ga Sb In Sb Ga Sb In Sb Ga Sb In Sb Ga Sb In Sb Tb Hg Tb Hg Tb Hg Tb Hg Tb Hg Tb Hg Tb Hg Tb Hg Tb Hg Tb Hg Tb Hg Tb Hg Tb Hg Tb Hg Tb Hg", "substrate_atoms": 40, "positions_from_the_learned_potential_A": [[-2.23, 2.76, 8.14], [-4.45, 1.56, 7.27], [-4.44, 0.08, 9.71], [-2.22, 4.74, 9.87], [-2.22, 3.19, 12.04], [-4.44, 1.71, 12.04], [-4.44, 0.0, 14.26], [-2.22, 4.68, 14.26], [-2.22, 3.19, 16.48], [-4.44, 1.71, 16.48], [-4.44, 0.0, 18.7], [-2.22, 4.68, 18.7], [-2.22, 3.19, 20.92], [-4.44, 1.71, 20.92], [-4.48, 6.38, 23.14], [-2.22, 4.72, 23.1], [-2.25, 3.19, 25.24], [-4.46, 1.72, 25.37], [-4.26, 0.22, 27.7], [-2.21, 4.44, 27.57], [-6.67, 2.76, 8.14], [-0.0, 1.56, 7.27], [-8.89, 0.08, 9.71], [-6.67, 4.74, 9.87], [-6.67, 3.19, 12.04], [0.0, 1.71, 12.04], [0.0, 0.0, 14.26], [-6.67, 4.68, 14.26], [-6.67, 3.19, 16.48], [0.0, 1.71, 16.48], [0.0, 0.0, 18.7], [-6.67, 4.68, 18.7], [-6.67, 3.19, 20.92], [0.0, 1.71, 20.92], [-8.87, 0.01, 23.15], [-6.68, 4.66, 23.16], [-6.69, 3.21, 25.41], [-0.03, 1.71, 25.4], [-0.15, 0.09, 27.71], [-6.6, 4.75, 27.65], [-1.2, 2.28, 40.71], [-1.2, 5.48, 40.73], [-8.6, 4.41, 38.06], [-2.68, 3.35, 38.1], [-1.19, 2.28, 35.44], [-1.19, 5.48, 35.44], [-8.6, 4.37, 32.81], [-2.67, 3.35, 32.77], [-1.21, 2.37, 29.92], [-1.16, 5.59, 30.44], [-4.17, 4.41, 40.71], [-4.17, 1.22, 40.73], [-2.68, 0.15, 38.06], [-5.64, 5.48, 38.1], [-4.16, 4.41, 35.44], [-4.16, 1.22, 35.44], [-2.69, 0.15, 32.86], [-5.63, 5.47, 32.73], [-4.21, 4.35, 29.97], [-4.11, 1.22, 30.38], [-7.13, 0.15, 40.71], [-7.13, 3.35, 40.73], [-5.64, 2.28, 38.06], [-8.61, 1.22, 38.1], [-7.12, 0.15, 35.44], [-7.12, 3.35, 35.44], [-5.64, 2.31, 32.82], [-8.63, 1.19, 32.85], [-7.06, 0.22, 30.15], [-7.17, 3.33, 30.29]], "relaxed_positions_A": [[-2.23, 2.76, 8.14], [-4.45, 1.56, 7.27], [-4.44, 0.08, 9.71], [-2.22, 4.74, 9.87], [-2.22, 3.19, 12.04], [-4.44, 1.71, 12.04], [-4.44, 0.0, 14.26], [-2.22, 4.68, 14.26], [-2.22, 3.19, 16.48], [-4.44, 1.71, 16.48], [-4.44, 0.0, 18.7], [-2.22, 4.68, 18.7], [-2.22, 3.19, 20.92], [-4.44, 1.71, 20.92], [-4.49, 6.37, 23.15], [-2.23, 4.71, 23.11], [-2.26, 3.17, 25.26], [-4.48, 1.69, 25.37], [-4.29, 0.23, 27.75], [-2.21, 4.48, 27.56], [-6.67, 2.76, 8.14], [-0.0, 1.56, 7.27], [-8.89, 0.08, 9.71], [-6.67, 4.74, 9.87], [-6.67, 3.19, 12.04], [0.0, 1.71, 12.04], [0.0, 0.0, 14.26], [-6.67, 4.68, 14.26], [-6.67, 3.19, 16.48], [0.0, 1.71, 16.48], [0.0, 0.0, 18.7], [-6.67, 4.68, 18.7], [-6.67, 3.19, 20.92], [0.0, 1.71, 20.92], [-8.88, 0.0, 23.15], [-6.69, 4.65, 23.17], [-6.71, 3.19, 25.42], [-0.04, 1.69, 25.39], [-0.15, 0.1, 27.74], [-6.63, 4.7, 27.68], [-1.18, 2.32, 40.69], [-1.18, 5.51, 40.71], [-8.58, 4.44, 38.05], [-2.65, 3.39, 38.08], [-1.17, 2.32, 35.42], [-1.17, 5.51, 35.42], [-8.57, 4.42, 32.84], [-2.63, 3.39, 32.8], [-1.17, 2.4, 29.97], [-1.17, 5.62, 30.49], [-4.14, 4.45, 40.69], [-4.14, 1.25, 40.71], [-2.65, 0.18, 38.05], [-5.62, 5.52, 38.08], [-4.13, 4.45, 35.42], [-4.13, 1.25, 35.42], [-2.67, 0.17, 32.89], [-5.59, 5.5, 32.64], [-4.2, 4.32, 29.98], [-4.06, 1.21, 30.41], [-7.1, 0.19, 40.69], [-7.1, 3.38, 40.71], [-5.61, 2.31, 38.05], [-8.58, 1.26, 38.08], [-7.09, 0.19, 35.42], [-7.09, 3.38, 35.42], [-5.62, 2.33, 32.85], [-8.62, 1.19, 32.83], [-7.03, 0.3, 30.13], [-7.15, 3.44, 30.36]], "largest_force_eV_per_A": 0.031}, "notes_on_the_results": {"warnings": ["r²SCAN inverts InGaSb₂'s bands, at least with spin–orbit coupling, so its shifts are those of its p and s levels at Γ, which were told apart once beforehand. Its edges are less sure for that.", "The Fermi level has reached r²SCAN's own conduction band, whose carriers hold it back, so the barriers are less sure. The edges are read just behind the relaxed atoms.", "A negative barrier's size isn't reliable, since the edges were corrected after the charge had settled, and the k-mesh misses the band's extremum. It means that there is little or no barrier, and that the other is about the gap."]}, "run_times": ["structure search with the learned potential PET-MAD and D3 (70 atoms): 124 s on 16 vCPUs (AMD EPYC).", "r²SCAN+rVV10 potentials and edges of a bulk crystal in our DFT code (4 atoms): 4 s on 16 vCPUs (AMD EPYC).", "HSE06 band edges of a bulk crystal in our DFT code (4 atoms): 6 s on 16 vCPUs (AMD EPYC).", "r²SCAN+rVV10 relaxation of a slab in our DFT code, 5 runs (30 to 70 atoms): 24 to 438 s each on 16 vCPUs (AMD EPYC, Intel Xeon).", "r²SCAN+rVV10 single point of a slab in our DFT code, 5 runs (30 to 70 atoms): 31 to 403 s each on 16 vCPUs (AMD EPYC, Intel Xeon)."]}